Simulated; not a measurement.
{"material": "Pmmn Cu₃Sn(001) on P-4m2 AlGaAs₂(001) [zincblende (100)]", "family": "metals on semiconductors and insulators", "design": {"substrate": "AlGaAs2", "film": "Cu3Sn", "fit": 1}, "method": "One abrupt interface between two stoichiometric slabs in vacuum, at 0 K, with the film strained to the substrate. Indices are on the axes of each space group's standard setting. Each crystal was relaxed beforehand in r²SCAN+rVV10 in VASP. The learned potential PET-MAD ranked its faces and endings, and with D3 chose the arrangement, and but for magnetic metals and some other magnets set the film's thinning and inner displacements and each slab's far face, which DFT holds as they are. r²SCAN+rVV10 in our DFT code (PAW, 480 eV, dipole correction) relaxed up to 6 Å on each side of the interface, and the same atoms of each slab alone, for up to three pairs of endings. The values are those of the pair with the highest work of separation less the cost of its two cuts, which is the potential's less what the bare slabs gain in DFT. Band edges are those of the unstrained bulk crystals in HSE06, plus any spin–orbit shift from r²SCAN in VASP, lined up by the atoms' potentials in each slab's middle, and followed to the interface along any field there.", "check_against_measurements": {"summary": "The barriers were compared with published measurements on 249 pairs, whatever face was measured and with a pair's two barriers related by its measured gap, and were 0.45 eV off for electrons and 0.53 for holes (root mean square), with the largest misses on wide gaps. Their differences between two substrates under one metal beat predicting none, though for electrons only narrowly without the gaps of over 5 eV, but those between two metals on one substrate didn't: they were 0.44 eV off against 0.38, though 70% of those measured at 0.2 eV or more had the right sign. The works were compared with those of 62 pairs, mostly from liquid drops on ceramics or glass and then raised by 28% (the median by which the solid metals' calculated surface energies exceed their liquids' measured surface tensions), and were 0.76 J/m² too high on average, most of all on nitrides, SiC and diamond, and their differences were worse than predicting none (1.04 against 0.54 J/m²). The dipole is unchecked. Where two metals' barriers were calculated to differ by 0.65 eV or more, the measured difference was typically a third of that, so a ranking of metals is the calculation's, and may not hold in real contacts. The 25 electron barriers that were calculated at 0.6 eV or less, with 1.5 eV or more for holes, were 0.5 eV too low on average. About a fifth of the library was added after this comparison: most of its magnets, ordered alloys and semimetals, every crystal of over 24 atoms, and those with Pr, Nd or a noble gas. Eleven electron barriers with those metals, seven of them Cr's, were then 0.77 eV off, or 0.43 without Cr on BN, which was 2.2 eV too low. Three more were stopped unfinished.", "properties": {"electron barrier": {"bar": "missed, with an error in a change of substrate of 0.63 eV, against a bar of 0.40 and 1.31 for predicting no change", "least_change_taken_as_resolved": "0.65 eV"}, "hole barrier": {"bar": "missed, with an error in a change of substrate of 0.80 eV, against a bar of 0.40 and 1.71 for predicting no change", "least_change_taken_as_resolved": "0.8 eV"}}, "failed": {"a barrier's change between two metals on one substrate": "an error of 0.44 eV, against a bar of 0.40 and 0.38 for predicting no change", "work of separation": "an error in a change of 1.04 J/m², against a bar of 0.45 and 0.54 for predicting no change"}}, "warnings": ["Under this face, AlGaAs₂'s ordered cell has planes with unlike shares of Ga and Al, where a random alloy's are alike. So its bare levels and the values belong to this ordering and ending, and needn't be the alloy's.", "AlGaAs₂ is a small ordered cell, which stands for a crystal whose mixed atoms are usually disordered. Its gap and band edges may differ from a random one's by a few tenths of an eV.", "Nothing tests how far the two crystals would react in time, or whether this interface could be grown. Other faces, endings or oxygen contents can give very different values."], "caution": "Some of these results are doubtful; see the notes after them.", "substrate": {"formula": "AlGaAs2", "space_group": "P-4m2", "lattice_lengths_A": [3.996, 3.996, 5.672], "face": "(001)", "cells_in_the_ending": 2, "outer_planes_before_relaxing": "Ga, As₂ at 1.4 Å, Al₂ at 2.8 Å", "on_the_relaxed_bare_face": "each element's outermost atom lies at a depth of 0.0 Å for Ga, 0.1 Å for As and 1.6 Å for Al", "hse06_gap_eV": 1.75, "r2scan_rvv10_gap_without_spin_orbit_coupling_eV": 1.46, "spin_orbit_coupling_included": true, "bare_ionisation_energy_eV": 5.21, "bare_electron_affinity_eV": 3.46}, "film": {"formula": "Cu3Sn", "space_group": "Pmmn", "lattice_lengths_A": [4.282, 5.459, 4.757], "face": "(001)", "cells_in_the_ending": 1, "outer_planes_before_relaxing": "CuSn, Cu₂ at 0.9 Å, Cu₂ at 2.4 Å", "on_the_relaxed_bare_face": "each element's outermost atom lies at a depth of 0.0 Å for Sn and 0.5 Å for Cu", "note": "The lattice lengths are the unstrained crystal's, and the bare levels the strained film's.", "bare_work_function_eV": 4.57}, "fit": "4 cells of Cu₃Sn(001) on 6 of AlGaAs₂(001), with [010] along [110], in 95.8 Å² and 192 atoms; the film is strained by +3.5% and −1.0% in the plane and −1.5% along its normal", "values": {"electron_barrier_eV": 1.16, "hole_barrier_eV": 0.59, "work_of_separation_J_per_m2": 1.16, "shortest_distance_across_A": 2.4, "interface_dipole_eV": -0.05}, "standard_errors": {}, "definitions": {"electron_barrier_eV": "The substrate's conduction edge less the Fermi level.", "hole_barrier_eV": "The Fermi level less the substrate's valence edge.", "work_of_separation_J_per_m2": "The energy to part the interface into two relaxed slabs, with the film still strained.", "shortest_distance_across_A": "The shortest distance between an atom of the substrate and one of the film.", "interface_dipole_eV": "How far joining raises the film's levels against the substrate's, from where a common vacuum level puts them."}, "search": ["the learned potential PET-MAD, with D3's dispersion, relaxed 32 placings, and has a work of separation of 1.16 J/m² for this one", "AlGaAs₂(001) is made neutral by a partly filled outer plane, and ends, before relaxing and in 2 cells of its face, in Ga, As₂ at 1.4 Å, Al₂ at 2.8 Å", "Cu₃Sn ends, before relaxing and in one cell of its face, in CuSn, Cu₂ at 0.9 Å, Cu₂ at 2.4 Å", "AlGaAs₂'s indices are on its ordered cell's axes, and its (001) is the (100) face of its parent zincblende"], "other_endings": [], "bonding": "shortest distance across 2.40 Å (Cu–Ga, the film's atom first); contacts within 1.17 times their covalent radii and 0.7 Å of both atoms' shortest: Cu–Ga 10.4 per nm² at 2.40–2.62 Å, Sn–As 4.2 per nm² at 2.75–2.78 Å", "structure": {"cell_A": [[3.996, 3.996, 0.0], [-11.988, 11.988, 0.0], [0.0, 0.0, 50.4]], "symbols": "Ga As As Al Al As As Ga Ga As As Al Al As As Ga Ga As As Al Al As As Ga Ga As As Al Al As As Ga Ga As As Al Al As As Ga Ga As As Al Al As As Ga Ga As As Al Al As As Ga Ga As As Al Al As As Ga Ga As As Al Al As As Ga Ga As As Al Al As As Ga Ga As As Al Al As As Ga Ga As As Al Al As As Ga Sn Cu Cu Cu Cu Cu Cu Sn Sn Cu Cu Cu Cu Cu Cu Sn Sn Cu Cu Cu Cu Cu Cu Sn Sn Cu Cu Cu Cu Cu Cu Sn Sn Cu Cu Cu Cu Cu Cu Sn Sn Cu Cu Cu Cu Cu Cu Sn Sn Cu Cu Cu Cu Cu Cu Sn Sn Cu Cu Cu Cu Cu Cu Sn Sn Cu Cu Cu Cu Cu Cu Sn Sn Cu Cu Cu Cu Cu Cu Sn Sn Cu Cu Cu Cu Cu Cu Sn Sn Cu Cu Cu Cu Cu Cu Sn", "substrate_atoms": 96, "positions_from_the_learned_potential_A": [[4.0, 4.0, 7.7], [0.0, 5.71, 7.75], [-0.0, 2.28, 7.75], [-2.0, 5.99, 9.24], [2.0, 5.99, 9.24], [2.0, 3.99, 10.68], [-2.0, 3.99, 10.68], [0.0, 0.0, 12.09], [-0.0, 4.0, 12.09], [-0.0, 5.99, 13.51], [-0.0, 2.0, 13.51], [-2.0, 5.99, 14.93], [-2.0, 2.0, 14.93], [2.0, 4.0, 16.34], [-2.0, 4.0, 16.34], [0.0, 0.0, 17.76], [-0.0, 4.0, 17.76], [-0.0, 5.99, 19.18], [-0.0, 2.0, 19.18], [-2.0, 5.99, 20.6], [-2.0, 2.0, 20.6], [2.0, 4.0, 22.01], [-2.0, 4.0, 22.01], [3.99, 4.0, 23.41], [-0.0, 4.0, 23.38], [0.02, 5.97, 24.79], [-0.02, 2.02, 24.79], [-1.96, 5.99, 26.17], [2.0, 5.99, 26.2], [2.01, 4.0, 27.62], [-2.02, 3.99, 27.61], [-0.01, 4.01, 28.94], [-0.0, 7.99, 7.7], [-4.0, 9.7, 7.75], [-4.0, 6.28, 7.75], [-6.0, 9.99, 9.24], [-2.0, 9.99, 9.24], [-1.99, 7.99, 10.68], [-6.0, 7.99, 10.68], [-4.0, 4.0, 12.09], [-4.0, 7.99, 12.09], [-4.0, 9.99, 13.51], [-4.0, 5.99, 13.51], [-5.99, 9.99, 14.93], [-5.99, 5.99, 14.93], [-2.0, 7.99, 16.34], [-5.99, 7.99, 16.34], [-4.0, 4.0, 17.76], [-4.0, 7.99, 17.76], [-4.0, 9.99, 19.18], [-4.0, 5.99, 19.18], [-5.99, 9.99, 20.6], [-5.99, 5.99, 20.6], [-2.0, 7.99, 22.01], [-5.99, 7.99, 22.01], [-3.99, 4.0, 23.41], [-4.0, 8.03, 23.45], [-4.02, 10.0, 24.97], [-3.98, 6.0, 24.81], [-6.0, 9.99, 26.47], [-5.93, 5.96, 26.27], [-1.6, 7.91, 27.58], [-5.78, 7.88, 27.82], [-3.55, 7.45, 28.85], [-4.0, 11.99, 7.7], [-7.99, 13.7, 7.75], [-7.99, 10.27, 7.75], [-9.99, 13.98, 9.24], [-5.99, 13.98, 9.24], [-5.99, 11.98, 10.68], [-10.0, 11.99, 10.68], [-7.99, 7.99, 12.09], [-7.99, 11.99, 12.09], [-7.99, 13.99, 13.51], [-7.99, 9.99, 13.51], [-9.99, 13.99, 14.93], [-9.99, 9.99, 14.93], [-5.99, 11.99, 16.34], [-9.99, 11.99, 16.34], [-7.99, 7.99, 17.76], [-7.99, 11.99, 17.76], [-7.99, 13.99, 19.18], [-7.99, 9.99, 19.18], [-9.99, 13.99, 20.6], [-9.99, 9.99, 20.6], [-5.99, 11.99, 22.01], [-9.99, 11.99, 22.01], [-7.99, 7.99, 23.48], [-7.99, 11.96, 23.45], [-8.0, 13.98, 24.81], [-7.98, 9.98, 24.96], [1.97, 2.0, 26.17], [-6.06, 14.02, 26.27], [-6.21, 12.1, 27.82], [-10.4, 12.07, 27.58], [-8.45, 12.54, 28.85], [-3.0, 7.0, 42.7], [-5.0, 5.0, 42.27], [-2.52, 4.49, 41.82], [-0.49, 6.51, 41.82], [-3.95, 6.05, 40.29], [-2.06, 7.94, 40.29], [-1.5, 5.5, 39.69], [0.49, 7.5, 39.5], [-3.0, 7.0, 37.96], [-1.01, 9.0, 37.8], [-2.52, 4.49, 37.13], [-0.49, 6.51, 37.13], [-3.99, 6.01, 35.65], [-2.02, 7.99, 35.65], [-1.49, 5.5, 34.99], [-3.49, 3.51, 34.82], [-3.02, 6.92, 33.27], [-1.0, 8.97, 33.11], [-2.59, 4.39, 32.36], [-0.5, 6.55, 32.51], [-4.02, 6.03, 30.87], [-2.09, 8.01, 30.97], [-1.49, 5.52, 30.44], [0.38, 7.57, 29.84], [-6.0, 9.99, 42.7], [-7.99, 8.0, 42.27], [-5.51, 7.48, 41.82], [-3.49, 9.51, 41.82], [-6.95, 9.05, 40.29], [-5.05, 10.94, 40.29], [-4.5, 8.5, 39.69], [-2.5, 10.49, 39.5], [-6.0, 10.0, 37.96], [-4.0, 11.99, 37.8], [-5.51, 7.49, 37.13], [-3.49, 9.51, 37.13], [-6.99, 9.01, 35.65], [-5.01, 10.98, 35.65], [-4.49, 8.48, 35.0], [-6.47, 6.49, 34.92], [-6.0, 9.99, 33.34], [-4.0, 11.99, 33.34], [-5.59, 7.38, 32.55], [-3.46, 9.51, 32.7], [-7.03, 8.96, 31.17], [-4.96, 11.04, 31.18], [-4.59, 8.62, 30.68], [-2.64, 10.55, 30.12], [-9.0, 12.99, 42.7], [-10.99, 10.99, 42.27], [-8.51, 10.48, 41.82], [-6.48, 12.5, 41.82], [-9.94, 12.05, 40.29], [-8.05, 13.94, 40.29], [-7.5, 11.49, 39.69], [-5.5, 13.49, 39.5], [-9.0, 12.99, 37.96], [-7.0, 14.99, 37.8], [-8.51, 10.48, 37.13], [-6.49, 12.51, 37.13], [-9.98, 12.01, 35.65], [-8.01, 13.98, 35.65], [-7.52, 11.52, 35.0], [-5.53, 13.51, 34.92], [-8.98, 13.07, 33.27], [-11.0, 11.02, 33.09], [-8.54, 10.48, 32.7], [-6.41, 12.61, 32.56], [-9.9, 11.99, 30.96], [-7.98, 13.96, 30.87], [-7.41, 11.38, 30.68], [-9.36, 9.44, 30.13], [-0.01, 4.0, 42.7], [-2.0, 2.0, 42.27], [0.48, 1.49, 41.82], [2.51, 3.51, 41.82], [-0.95, 3.06, 40.29], [0.94, 4.95, 40.29], [1.49, 2.5, 39.69], [3.49, 4.5, 39.5], [-0.01, 4.0, 37.96], [1.99, 6.0, 37.8], [0.48, 1.49, 37.13], [2.5, 3.51, 37.13], [-0.99, 3.02, 35.65], [0.98, 4.99, 35.65], [1.48, 2.51, 34.99], [3.48, 4.5, 34.82], [-0.01, 4.0, 33.24], [-2.0, 2.01, 33.11], [0.48, 1.45, 32.5], [2.58, 3.62, 32.36], [-0.99, 2.89, 30.94], [0.98, 5.12, 30.94], [1.49, 2.49, 30.43], [-0.39, 0.44, 29.85]], "relaxed_positions_A": [[4.0, 4.0, 7.7], [0.0, 5.71, 7.75], [-0.0, 2.28, 7.75], [-2.0, 5.99, 9.24], [2.0, 5.99, 9.24], [2.0, 3.99, 10.68], [-2.0, 3.99, 10.68], [0.0, 0.0, 12.09], [0.0, 4.0, 12.09], [0.0, 5.99, 13.51], [0.0, 2.0, 13.51], [-2.0, 5.99, 14.93], [-2.0, 2.0, 14.93], [2.0, 4.0, 16.34], [-2.0, 4.0, 16.34], [0.0, 0.0, 17.76], [0.0, 4.0, 17.76], [0.0, 5.99, 19.18], [0.0, 2.0, 19.18], [-2.0, 5.99, 20.6], [-2.0, 2.0, 20.6], [2.0, 4.0, 22.01], [-2.0, 4.0, 22.01], [3.99, 4.01, 23.41], [-0.0, 4.0, 23.38], [0.02, 5.96, 24.78], [-0.02, 2.03, 24.78], [-1.98, 5.97, 26.17], [2.0, 5.99, 26.21], [2.01, 4.02, 27.65], [-2.01, 3.97, 27.65], [-0.0, 4.0, 28.99], [-0.0, 7.99, 7.7], [-4.0, 9.7, 7.75], [-4.0, 6.28, 7.75], [-6.0, 9.99, 9.24], [-2.0, 9.99, 9.24], [-1.99, 7.99, 10.68], [-6.0, 7.99, 10.68], [-4.0, 4.0, 12.09], [-4.0, 7.99, 12.09], [-4.0, 9.99, 13.51], [-4.0, 5.99, 13.51], [-5.99, 9.99, 14.93], [-5.99, 5.99, 14.93], [-2.0, 7.99, 16.34], [-5.99, 7.99, 16.34], [-4.0, 4.0, 17.76], [-4.0, 7.99, 17.76], [-4.0, 9.99, 19.18], [-4.0, 5.99, 19.18], [-5.99, 9.99, 20.6], [-5.99, 5.99, 20.6], [-2.0, 7.99, 22.01], [-5.99, 7.99, 22.01], [-3.99, 3.99, 23.41], [-4.0, 8.03, 23.44], [-4.02, 9.99, 24.96], [-3.98, 5.99, 24.79], [-6.0, 9.99, 26.48], [-5.92, 5.93, 26.25], [-1.6, 7.89, 27.57], [-5.76, 7.84, 27.8], [-3.53, 7.48, 28.89], [-4.0, 11.99, 7.7], [-7.99, 13.7, 7.75], [-7.99, 10.27, 7.75], [-9.99, 13.98, 9.24], [-5.99, 13.98, 9.24], [-5.99, 11.98, 10.68], [-10.0, 11.99, 10.68], [-7.99, 7.99, 12.09], [-7.99, 11.99, 12.09], [-7.99, 13.99, 13.51], [-7.99, 9.99, 13.51], [-9.99, 13.99, 14.93], [-9.99, 9.99, 14.93], [-5.99, 11.99, 16.34], [-9.99, 11.99, 16.34], [-7.99, 7.99, 17.76], [-7.99, 11.99, 17.76], [-7.99, 13.99, 19.18], [-7.99, 9.99, 19.18], [-9.99, 13.99, 20.6], [-9.99, 9.99, 20.6], [-5.99, 11.99, 22.01], [-9.99, 11.99, 22.01], [-7.99, 7.99, 23.48], [-7.99, 11.96, 23.44], [-8.01, 13.99, 24.79], [-7.97, 9.99, 24.96], [1.97, 2.03, 26.18], [-6.06, 14.05, 26.25], [-6.23, 12.14, 27.8], [-10.39, 12.09, 27.57], [-8.46, 12.5, 28.89], [-3.0, 7.0, 42.8], [-5.0, 5.0, 42.36], [-2.51, 4.48, 41.92], [-0.49, 6.51, 41.92], [-3.95, 6.05, 40.38], [-2.05, 7.94, 40.38], [-1.5, 5.5, 39.79], [0.5, 7.5, 39.6], [-3.0, 7.0, 38.06], [-1.0, 9.0, 37.9], [-2.51, 4.49, 37.23], [-0.49, 6.51, 37.23], [-3.99, 6.01, 35.74], [-2.01, 7.99, 35.75], [-1.49, 5.5, 35.1], [-3.48, 3.51, 34.86], [-3.02, 6.92, 33.31], [-0.99, 8.98, 33.14], [-2.61, 4.37, 32.34], [-0.49, 6.55, 32.52], [-4.03, 6.05, 30.89], [-2.08, 8.05, 31.0], [-1.5, 5.54, 30.46], [0.37, 7.56, 29.84], [-6.0, 9.99, 42.8], [-7.99, 8.0, 42.36], [-5.51, 7.48, 41.92], [-3.48, 9.51, 41.92], [-6.94, 9.05, 40.38], [-5.05, 10.94, 40.38], [-4.5, 8.5, 39.79], [-2.5, 10.49, 39.6], [-6.0, 10.0, 38.06], [-4.0, 11.99, 37.9], [-5.51, 7.49, 37.23], [-3.49, 9.51, 37.23], [-6.99, 9.01, 35.74], [-5.01, 10.98, 35.75], [-4.48, 8.48, 35.11], [-6.46, 6.49, 34.97], [-6.0, 9.99, 33.4], [-4.0, 11.99, 33.41], [-5.59, 7.38, 32.56], [-3.46, 9.51, 32.73], [-7.05, 8.95, 31.25], [-4.95, 11.04, 31.25], [-4.59, 8.64, 30.71], [-2.63, 10.6, 30.14], [-9.0, 12.99, 42.8], [-10.99, 10.99, 42.36], [-8.51, 10.48, 41.92], [-6.48, 12.5, 41.92], [-9.94, 12.04, 40.38], [-8.05, 13.94, 40.38], [-7.5, 11.49, 39.79], [-5.5, 13.49, 39.6], [-9.0, 12.99, 38.06], [-7.0, 14.99, 37.9], [-8.51, 10.48, 37.23], [-6.48, 12.5, 37.23], [-9.98, 12.0, 35.74], [-8.01, 13.98, 35.75], [-7.52, 11.51, 35.11], [-5.54, 13.5, 34.97], [-8.98, 13.07, 33.31], [-11.0, 11.01, 33.14], [-8.54, 10.48, 32.73], [-6.41, 12.61, 32.57], [-9.92, 11.94, 31.0], [-7.97, 13.94, 30.89], [-7.41, 11.35, 30.71], [-9.36, 9.39, 30.14], [-0.01, 4.0, 42.8], [-2.0, 2.0, 42.36], [0.48, 1.49, 41.92], [2.51, 3.51, 41.92], [-0.95, 3.05, 40.38], [0.94, 4.95, 40.38], [1.49, 2.5, 39.79], [3.49, 4.5, 39.6], [-0.0, 4.0, 38.06], [1.99, 6.0, 37.9], [0.48, 1.49, 37.23], [2.51, 3.51, 37.23], [-0.99, 3.01, 35.74], [0.98, 4.99, 35.75], [1.48, 2.5, 35.1], [3.47, 4.49, 34.86], [-0.01, 4.0, 33.29], [-2.0, 2.0, 33.13], [0.48, 1.45, 32.52], [2.6, 3.63, 32.34], [-1.01, 2.89, 30.97], [1.0, 5.11, 30.96], [1.49, 2.46, 30.46], [-0.38, 0.44, 29.84]], "largest_force_eV_per_A": 0.013}, "notes_on_the_results": {"known_limit": "Against measurements of liquid metals on crystals with a gap, this method's works of separation did worse than predicting no change. They are those of ideal, clean faces, and can be many times the measured ones, above all on diamond, SiC and nitrides. ", "warnings": ["AlGaAs₂'s bare levels, and so the dipole, are those of its partly filled plane, and may be far from a real surface's. So may the line-up, where the crystals hardly bond.", "Alone, the slab of AlGaAs₂ has rearranged, moving an atom of Ga by 1.2 Å. Its bare levels are that slab's, and the work is measured against it."]}, "run_times": ["structure search with the learned potential PET-MAD and D3 (192 atoms): 290 s on 16 vCPUs (AMD EPYC).", "r²SCAN+rVV10 potentials and edges of a bulk crystal in our DFT code (4 atoms): 7 s on 16 vCPUs (Intel Xeon).", "HSE06 band edges of a bulk crystal in our DFT code (4 atoms): 9 s on 16 vCPUs (AMD EPYC).", "r²SCAN+rVV10 relaxation of a slab in our DFT code, 3 runs (96 to 192 atoms): 209 to 2,458 s each on 16 vCPUs (Intel Xeon).", "r²SCAN+rVV10 single point of a slab in our DFT code (192 atoms): 294 s on 60 vCPUs (AMD EPYC).", "r²SCAN+rVV10 single point of a slab in our DFT code, 2 runs (96 atoms): 144 to 163 s each on 16 vCPUs (Intel Xeon)."]}